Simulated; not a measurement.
{"series": "Single impacts of an atom at 50 eV on bare monoclinic HfO₂(-111), along the normal, aimed at point 1 of an evenly scattered sequence", "what_changes": "the projectile", "about": "These values are gathered from the members' own records, and the series may have further members that aren't given here. A pair of members is compared in the methods that have both. The methods disagree on it if two put it in opposite orders, each by more than any stated margin, and it's otherwise too close to tell if one is within that margin. Signs are counted likewise. A percentage is null where the mean size is within the margin. Agreement between methods doesn't show that they're right.", "quantities": [{"quantity": "the share of its energy that the projectile takes away, in %", "methods_and_checks": ["Each value is from one trajectory of a neutral atom into a slab at rest, by Born–Oppenheimer dynamics in VASP in the functional that is named. It hasn't been checked against measurements. The periodic cells are small, which can change what leaves and the damage. Such cells were tested against much larger ones with Ar, on a learned potential. Where either cell lost an atom off its top, both lost as many in about 70%. The counts of broken bonds differed by 28% of their mean. Bonds are judged by distance."], "members": [{"member": "Ne", "note": "In r²SCAN: The Ne hasn't left by the end, when it's 2.7 Å beneath the host's top, with 0.3 eV of kinetic energy. Once relaxed it lies 2.4 Å beneath the host's top, 2.35 Å from the nearest O. Nothing leaves within 526 fs. Once relaxed, atoms of the slab that have moved by over 1 Å: 3 O (the deepest began 1.2 Å beneath the host's top), of which 1 took a like atom's place. The furthest move is 2.76 Å. Bonds between its remaining atoms that are broken: 4 Hf–O. New ones: 3 Hf–O (2.20 to 2.21 Å)."}, {"member": "Ar", "note": "In r²SCAN: The Ar hasn't left by the end, when it's 1.4 Å beneath the host's top, with 0.4 eV of kinetic energy. Once relaxed it lies 2.4 Å beneath the host's top, 2.49 Å from the nearest O. Nothing leaves within 385 fs. Once relaxed, atoms of the slab that have moved by over 1 Å: 4 O (the deepest began 3.5 Å beneath the host's top), of which 1 took a like atom's place. The furthest move is 3.02 Å. Bonds between its remaining atoms that are broken: 6 Hf–O. New ones: 6 Hf–O (2.04 to 2.30 Å)."}, {"member": "Kr", "note": "In r²SCAN: The Kr is reflected, and keeps 2.10 eV (4.2% of its energy). Nothing else leaves within 561 fs. Once relaxed, atoms of the slab that have moved by over 1 Å: 1 Hf and 4 O (the deepest began 5.6 Å beneath the host's top), of which 2 took a like atom's place. The furthest move is 3.89 Å. Bonds between its remaining atoms that are broken: 9 Hf–O. New ones: 10 Hf–O (1.96 to 2.43 Å).", "r²SCAN": 4.2}, {"member": "Xe", "note": "In r²SCAN: The Xe is reflected, and keeps 3.23 eV (6.5% of its energy). Nothing else leaves within 573 fs. Once relaxed, atoms of the slab that have moved by over 1 Å: 1 Hf and 3 O (the deepest began 5.6 Å beneath the host's top), of which 1 took a like atom's place. The furthest move is 3.87 Å. Bonds between its remaining atoms that are broken: 9 Hf–O. New ones: 11 Hf–O (1.96 to 2.38 Å).", "r²SCAN": 6.5}]}, {"quantity": "the projectile's greatest depth beneath the host's highest atom, in Å", "methods_and_checks": ["Each value is from one trajectory of a neutral atom into a slab at rest, by Born–Oppenheimer dynamics in VASP in the functional that is named. It hasn't been checked against measurements."], "members": [{"member": "Ne", "r²SCAN": 3.45}, {"member": "Ar", "r²SCAN": 2.99}, {"member": "Kr", "r²SCAN": 2.62}, {"member": "Xe", "r²SCAN": 2.11}]}, {"quantity": "the greatest kinetic energy of any of the slab's atoms, in eV", "methods_and_checks": ["Each value is from one trajectory of a neutral atom into a slab at rest, by Born–Oppenheimer dynamics in VASP in the functional that is named. It hasn't been checked against measurements."], "members": [{"member": "Ne", "r²SCAN": 18.07}, {"member": "Ar", "r²SCAN": 14.25}, {"member": "Kr", "r²SCAN": 10.26}, {"member": "Xe", "r²SCAN": 10.02}]}, {"quantity": "the potential energy at the step with the greatest force on the projectile, in eV", "methods_and_checks": ["Single points in VASP on structures from one r²SCAN trajectory for each member, counted from the slab at rest and the projectile far away. All the methods share those structures, and what an impact leaves is partly chance, so their agreement doesn't make a jump between members a trend. No such energy has been checked against a measurement."], "members": [{"member": "Ne", "r²SCAN": 17.7, "r²SCAN+rVV10": 17.56, "PBEsol": 16.92, "RPBE": 18.23}, {"member": "Ar", "r²SCAN": 21.4, "r²SCAN+rVV10": 21.17, "PBEsol": 20.22, "RPBE": 22.21}, {"member": "Kr", "r²SCAN": 19.48, "r²SCAN+rVV10": 19.19, "PBEsol": 18.29, "RPBE": 20.38}, {"member": "Xe", "r²SCAN": 19.58, "r²SCAN+rVV10": 19.19, "PBEsol": 18.16, "RPBE": 20.42}], "agreement": {"margin": 0.2, "all methods": {"on_each_member's_sign": {"agree": 4, "disagree": 0}, "on_each_pair's_order": {"agree": 5, "disagree": 0, "too_close_to_tell": 1}}, "r²SCAN+rVV10 against r²SCAN": {"on_each_member's_sign": {"agree": 4, "disagree": 0}, "on_each_pair's_order": {"agree": 5, "disagree": 0, "too_close_to_tell": 1}, "mean_difference": -0.262, "mean_absolute_difference_as_percent_of_the_mean_size": 1.3, "mean_absolute_difference_in_changes_between_members_as_percent_of_their_mean_size": 7.2}, "PBEsol against r²SCAN": {"on_each_member's_sign": {"agree": 4, "disagree": 0}, "on_each_pair's_order": {"agree": 5, "disagree": 0, "too_close_to_tell": 1}, "mean_difference": -1.14, "mean_absolute_difference_as_percent_of_the_mean_size": 5.8, "mean_absolute_difference_in_changes_between_members_as_percent_of_their_mean_size": 17.2}, "RPBE against r²SCAN": {"on_each_member's_sign": {"agree": 4, "disagree": 0}, "on_each_pair's_order": {"agree": 5, "disagree": 0, "too_close_to_tell": 1}, "mean_difference": 0.77, "mean_absolute_difference_as_percent_of_the_mean_size": 3.9, "mean_absolute_difference_in_changes_between_members_as_percent_of_their_mean_size": 10.2}}}, {"quantity": "the lasting energy of the relaxed slab and of all that left it, in eV", "methods_and_checks": ["Single points in VASP on structures from one r²SCAN trajectory for each member, counted from the slab at rest and the projectile far away. All the methods share those structures, and what an impact leaves is partly chance, so their agreement doesn't make a jump between members a trend. No such energy has been checked against a measurement. The periodic cells are small, which can change what leaves and the damage. Such cells were tested against much larger ones with Ar, on a learned potential. Where either cell lost an atom off its top, both lost as many in about 70%. The counts of broken bonds differed by 28% of their mean. Bonds are judged by distance."], "members": [{"member": "Ne", "r²SCAN": 3.77, "r²SCAN+rVV10": 3.67, "PBEsol": 3.69, "RPBE": 4.03}, {"member": "Ar", "r²SCAN": 5.31, "r²SCAN+rVV10": 4.92, "PBEsol": 4.83, "RPBE": 6.31}, {"member": "Kr", "r²SCAN": 6.09, "r²SCAN+rVV10": 6.1, "PBEsol": 5.65, "RPBE": 5.48}, {"member": "Xe", "r²SCAN": 6.31, "r²SCAN+rVV10": 6.31, "PBEsol": 5.83, "RPBE": 5.6}], "agreement": {"margin": 0.3, "all methods": {"on_each_member's_sign": {"agree": 4, "disagree": 0}, "on_each_pair's_order": {"agree": 3, "disagree": 2, "too_close_to_tell": 1}}, "r²SCAN+rVV10 against r²SCAN": {"on_each_member's_sign": {"agree": 4, "disagree": 0}, "on_each_pair's_order": {"agree": 5, "disagree": 0, "too_close_to_tell": 1}, "mean_difference": -0.12, "mean_absolute_difference_as_percent_of_the_mean_size": 2.3, "mean_absolute_difference_in_changes_between_members_as_percent_of_their_mean_size": 15.5}, "PBEsol against r²SCAN": {"on_each_member's_sign": {"agree": 4, "disagree": 0}, "on_each_pair's_order": {"agree": 5, "disagree": 0, "too_close_to_tell": 1}, "mean_difference": -0.37, "mean_absolute_difference_as_percent_of_the_mean_size": 6.9, "mean_absolute_difference_in_changes_between_members_as_percent_of_their_mean_size": 14.8}, "RPBE against r²SCAN": {"on_each_member's_sign": {"agree": 4, "disagree": 0}, "on_each_pair's_order": {"agree": 3, "disagree": 2, "too_close_to_tell": 1}, "mean_difference": -0.015, "mean_absolute_difference_as_percent_of_the_mean_size": 12.0, "mean_absolute_difference_in_changes_between_members_as_percent_of_their_mean_size": 71.4}}}]}